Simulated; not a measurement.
{"series": "Adsorption of compounds of Ru on fluorinated α-Al₂O₃(0001), with 15.3 bridging F per nm²", "what_changes": "the ligands", "about": "These values are gathered from the members' own records, and the series may have further members that aren't given here. A pair of members is compared in the methods that have both. The methods disagree on it if two put it in opposite orders, each by more than any stated margin, and it's otherwise too close to tell if one is within that margin. Signs are counted likewise. A percentage is null where the mean size is within the margin. Agreement between methods doesn't show that they're right.", "quantities": [{"quantity": "adsorption energy, in eV", "methods_and_checks": ["Plane-wave PAW DFT, with one adsorbate in a periodic slab's cell. A learned potential proposed the poses, r²SCAN+rVV10 relaxed the best, and the other functionals took its lowest structure, which they relaxed again on metals and left as it was elsewhere, so another form may be lower in them. Each value is for the lowest structure found in which the adsorbate stays whole, counted from the clean slab and the free adsorbate, and is negative for binding. A member that reacted in every start, or in effect in its lowest structure, is missing. Reactions weren't searched for and no barrier was calculated, so a member with no remark on a lower product may be only metastable too. Members can also differ in their cell, as each one's coverage shows, and unlike surfaces in their slab's thickness and in how fully they're ended."], "members": [{"member": "RuO4", "note": "0.7 per nm²; no bond to the surface; its class is unchecked against measurements", "r²SCAN+rVV10": -0.32, "rev-vdW-DF2": -0.23, "RPBE-D3": -0.32, "HSE06-D3": -0.39, "ωB97M-V": -0.31}, {"member": "RuCp2", "note": "0.7 per nm²; no bond to the surface; its class is unchecked against measurements", "r²SCAN+rVV10": -0.42, "rev-vdW-DF2": -0.35, "RPBE-D3": -0.44, "HSE06-D3": -0.54, "ωB97M-V": -0.48}, {"member": "Ru(EtCp)2", "note": "0.7 per nm²; no bond to the surface; its class is unchecked against measurements", "r²SCAN+rVV10": -0.62, "rev-vdW-DF2": -0.55, "RPBE-D3": -0.65, "HSE06-D3": -0.79, "ωB97M-V": -0.68}], "agreement": {"margin": 0.05, "all methods": {"on_each_member's_sign": {"agree": 3, "disagree": 0}, "on_each_pair's_order": {"agree": 3, "disagree": 0}}, "rev-vdW-DF2 against r²SCAN+rVV10": {"on_each_member's_sign": {"agree": 3, "disagree": 0}, "on_each_pair's_order": {"agree": 3, "disagree": 0}, "mean_difference": 0.0767, "mean_absolute_difference_as_percent_of_the_mean_size": 16.9, "mean_absolute_difference_in_changes_between_members_as_percent_of_their_mean_size": 6.7}, "RPBE-D3 against r²SCAN+rVV10": {"on_each_member's_sign": {"agree": 3, "disagree": 0}, "on_each_pair's_order": {"agree": 3, "disagree": 0}, "mean_difference": -0.0167, "mean_absolute_difference_as_percent_of_the_mean_size": 3.7, "mean_absolute_difference_in_changes_between_members_as_percent_of_their_mean_size": 10.0}, "HSE06-D3 against r²SCAN+rVV10": {"on_each_member's_sign": {"agree": 3, "disagree": 0}, "on_each_pair's_order": {"agree": 3, "disagree": 0}, "mean_difference": -0.12, "mean_absolute_difference_as_percent_of_the_mean_size": 26.5, "mean_absolute_difference_in_changes_between_members_as_percent_of_their_mean_size": 33.3}, "ωB97M-V against r²SCAN+rVV10": {"on_each_member's_sign": {"agree": 3, "disagree": 0}, "on_each_pair's_order": {"agree": 3, "disagree": 0}, "mean_difference": -0.0367, "mean_absolute_difference_as_percent_of_the_mean_size": 9.6, "mean_absolute_difference_in_changes_between_members_as_percent_of_their_mean_size": 23.3}}}]}